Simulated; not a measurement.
{"film": "amorphous In–Hf–Zn oxide (In:Hf:Zn = 3:1:2)", "defect": "an oxygen vacancy", "series": "Oxygen vacancies in amorphous In–Hf–Zn oxide (In:Hf:Zn = 3:1:2), from site to site", "method": "Plane-wave PAW DFT in our DFT code, at the one k-point (¼, ¼, ¼) and at the film's own fixed lattice. r²SCAN found the structures, with the middle of a smooth cutoff at 330 eV in the searches and then at 540 eV. HSE06, DD-PBE0 and HISS are single points at those structures, at 510 eV. DD-PBE0 has 1/ε∞ = 0.251 of exact exchange, by the film's calculated ε∞, and HISS is a double range-separated hybrid. An even number of electrons was relaxed without spin, and then tested for a lower magnetic state in r²SCAN, but in the hybrids only at saddles with a narrow gap. \"HSE06, relaxed\" is no single point, but has each structure converged again in HSE06. At each charge DFT relaxed starting structures about the site, and for a full shell that stayed there a learned potential proposed more. The lowest form at the site was taken, which needn't be the lowest in the cell. Where hops were searched, it then settled, step by step, into any lower minimum that it reaches with its electrons kept, either over less than 0.2 eV or, if that minimum is no hop away, by a way no higher than its lowest hop. Values are for the settled form unless they say otherwise. A vacancy lies at that O site of the perfect film which is left over when all O are matched to those by the least movement, so it can move while trapped electrons stay on some of the same metals. An ionised one often settles at another site, and its main level then includes that move. Annealing, which wasn't done, would let an ionised one find lower sites and the glass close up further about it, and so raise its levels. Where no other start held two electrons, some moved metals or an O by 1 to 3 Å to make room for them, and how fast such a form arises is unknown. A hop moves an O or H by over 1.5 Å to another site, or changes what an H is bonded to. It keeps any trapped electrons at every minimum and saddle on its way, and in r²SCAN has a barrier back of at least 0.15 eV. Its barrier is r²SCAN's highest saddle over the start, with no zero-point energy or correction for images. Where it has several, those within 0.1 eV of that one were tested too, and some lower ones, as where its prefactor is large. Its rate adds the waiting time over any of them that lengthens the wait by a quarter or more in some method. An untested one may still be the slowest. A rate is along that one way, and counts no time in any minimum but the start. A hop's end may fall further. A single hop may be undone, so these aren't the activation energies of diffusion. Climbing-image nudged elastic bands (NEBs) ran towards the likeliest neighbouring minima. A saddle was sought at each hump, and any that converged was relaxed down both sides, until saddles, or NEBs with no hump, joined the two ends, or a few rounds had run. The lowest hops found are given, with each sort of end in turn. Rates are from harmonic transition-state theory with quantum modes and no thermal expansion, times Skodje and Truhlar's tunnelling factor for a parabolic barrier. A prefactor is one saddle's rate divided by exp(−barrier/kT), so it includes the zero-point energy, which the barrier leaves out. Every method's rate has r²SCAN's prefactor, in which any other mode within 15 cm⁻¹ of zero counts as 15. The modes are the whole cell's, at the lower cutoff. Structures and charges are r²SCAN's. A metal counts as bonded to O and to H within 2.65 and 2.45 Å for In, 2.75 and 2.45 Å for Hf and 2.5 and 2.25 Å for Zn. A bond to O is broken or made if it passes that by 0.15 Å on both sides. Coordinates are in Å from the O, the vacant site, the H or the middle of two H.", "film's_making": "The film is modelled by 6 cubic and periodic cells of 145 atoms, with no surface and no hydrogen of their own. They're fully oxidised (In at +3, Hf at +4, Zn at +2), so no cation dopes them, and they have no carriers. A learned potential cooled each from a melt, at 30 K/ps from 1,900 to 700 K, at no pressure. Its cations began mixed at random, and cells so small can't show whether they would separate. 1 more of this film's cells was dropped for beginning to crystallise. r²SCAN relaxed the cells to zero pressure, though a cube keeps a shear stress, mostly of 1 to 2 GPa, and aged them: it put a vacancy (neutral, and +2) or a proton at each O, or a hydride beside each metal atom, relaxed, undid that and relaxed again, and kept forms that were over 0.04 eV lower with no O–O or metal–metal bond. A wider search can still find lower ones. A sputtered or ALD film isn't made so, and its structure may differ.", "known_errors": "A random sample of defects was repeated, across some tens of amorphous oxides of In or Sn with various other cations. At the same structures, 55 r²SCAN barriers differed in VASP by 0.04 eV (root mean square; 5% of their mean). Against the RPA at the same structures, 227 barriers differed by 14% of their mean in r²SCAN, 8% in HSE06, 7% in DD-PBE0 and 18% in HISS (root mean squares). On average r²SCAN's were 7% lower, and HISS's 7% higher. The following tests are of the same methods in amorphous In–Ga–Zn oxides, and not in this film. At 34 sites r²SCAN's search was repeated with twice the effort and another seed. Of their 50 lowest barriers, 37 stayed within 0.05 eV. The rest moved by a median of 24%, and three several-fold, mostly as the defect began in another form. At the full cutoff and with opposite finite differences, 12 hops' r²SCAN prefactors moved by 0.08 of a decade (root mean square; 20%), but the harmonic approximation itself wasn't tested. Converged again in cells eight times as large, in r²SCAN at the lower cutoff, 61 barriers moved by 0.10 eV (root mean square; 12% of their mean), and most where the defect rearranges the film widely. Nine more had saddles whose filled level lay over r²SCAN's conduction edge or within 0.3 eV of it, and at least four of those ionised. Even with their electrons kept at the defect, the nine fell by 25% on average (17% in HSE06 at those structures), and two by over 75%. ", "lab_check": "Nothing that this method gives for defects in this film has been checked against measurements. Against six measured amorphous oxides with Sn or Mg, HSE06's gaps were on average 31% too narrow, and HISS's and DD-PBE0's 12 and 15% off (root mean squares). What follows is of the same method in oxides of In, Ga and Zn alone. We found no measured barrier or rate that is known to be this defect's, so these values are unchecked. Models of films' anneals and transistors' drift that were built on like calculations have missed their tests against measurements.", "cell": {"atoms": "In30 Hf10 Zn20 O85", "side_Å": 12.21, "film's_density_g/cm³": 7.16}, "site": "cell 2, site 68 (In2Hf), an O that was chosen at random, apart from its cell's others", "charges": [{"charge": "+2", "start": {"vacant_O_site_in_the_perfect_film,_which_isn't_the_chosen_one": {"its_metals_(and_how_many_O_each_has)": "Hf at 2.00 Å (7 O), In at 2.06 Å (5 O), In at 2.20 Å (6 O)", "Bader_charge_e": -1.29, "electron's_potential_energy_over_the_mean_at_O_eV": 0.43}}, "search": "19 relaxations at neighbouring places, 42 NEBs and 44 saddles", "hops": [{"hop": "the vacancy moves", "saddles_on_the_way": 2, "film's_change": {"furthest_move": "O by 1.93 Å", "move_over_0.5_Å": "6 O and 1 Zn", "bonds_broken": "2 In–O, 1 Hf–O and 3 Zn–O", "bonds_made": "2 In–O, 1 Hf–O and 2 Zn–O"}, "saddle": {"its_unstable_mode_moves_most": "O", "moving_O's_metals": "Hf at 2.00 Å (6 O), In at 2.02 Å (4 O)", "atoms_within_3.5_Å_of_the_moving_O_xyz": "O 0.00 0.00 0.00; Hf 1.59 0.06 -1.21; In -1.55 -1.28 0.22; O -1.55 0.70 -2.16; O 1.32 2.07 -1.29; O 2.80 0.01 0.48; O 1.80 -2.04 -1.05; Zn 1.89 -0.86 2.05; Hf -0.69 2.41 -1.58; O -1.35 -1.71 2.23; In -1.23 0.25 3.13; O -1.26 -3.04 -0.84; O -0.52 2.37 2.41; O 1.28 -0.23 -3.20; O -2.07 2.78 -0.15", "imaginary_wavenumber_cm⁻¹": 105}, "end": {"metals_about_the_emptied_site": "In2HfZn"}, "end_over_the_start_eV": {"r²SCAN": 0.38, "HSE06": 0.43, "DD-PBE0": 0.44, "HISS": 0.47, "HSE06, relaxed": 0.45}, "barrier_eV": {"r²SCAN": 0.96, "HSE06": 0.93, "DD-PBE0": 0.94, "HISS": 0.93, "HSE06, relaxed": 0.94}, "barrier's_range_across_methods": {"eV": 0.03, "percent_of_their_mean": 3}, "zero-point_change_eV": 0.01, "rates": {"100 °C": {"prefactor_THz": 1.4, "log10_of_the_rate_per_second": {"r²SCAN": -0.9, "HSE06": -0.4, "DD-PBE0": -0.5, "HISS": -0.5, "HSE06, relaxed": -0.5}, "range_in_decades": 0.4}, "250 °C": {"prefactor_THz": 1.5, "log10_of_the_rate_per_second": {"r²SCAN": 2.9, "HSE06": 3.2, "DD-PBE0": 3.2, "HISS": 3.2, "HSE06, relaxed": 3.1}, "range_in_decades": 0.3}, "400 °C": {"prefactor_THz": 1.5, "log10_of_the_rate_per_second": {"r²SCAN": 5.0, "HSE06": 5.2, "DD-PBE0": 5.2, "HISS": 5.2, "HSE06, relaxed": 5.2}, "range_in_decades": 0.2}}}, {"hop": "the vacancy moves", "saddles_on_the_way": 2, "film's_change": {"furthest_move": "O by 2.41 Å", "move_over_0.5_Å": "13 O, 3 Zn, 1 In and 1 Hf", "bonds_broken": "3 In–O, 3 Hf–O and 2 Zn–O", "bonds_made": "6 In–O, 1 Hf–O and 3 Zn–O"}, "saddle": {"its_unstable_mode_moves_most": "O", "moving_O's_metals": "Hf at 1.98 Å (6 O), Zn at 2.03 Å (4 O), Zn at 2.14 Å (5 O)", "atoms_within_3.5_Å_of_the_moving_O_xyz": "O 0.00 0.00 0.00; Hf -1.22 -0.49 1.49; Zn 1.74 0.90 -0.52; Zn -0.33 -1.73 -1.21; O -2.03 -1.59 -0.26; O 1.37 -1.36 -1.97; O -1.61 1.58 1.70; O 0.76 2.26 -1.56; O 0.43 -0.37 2.81; O 1.57 2.15 1.11; In -1.04 1.61 -2.28; In -0.29 2.98 0.48; O -0.67 -0.31 -3.19; O -1.00 -2.64 2.01", "imaginary_wavenumber_cm⁻¹": 50}, "end": {"metals_about_the_emptied_site": "In2HfZn"}, "end_over_the_start_eV": {"r²SCAN": 0.48, "HSE06": 0.62, "DD-PBE0": 0.62, "HISS": 0.68}, "barrier_eV": {"r²SCAN": 1.0, "HSE06": 1.13, "DD-PBE0": 1.14, "HISS": 1.24, "HSE06, relaxed": 1.14}, "barrier's_range_across_methods": {"eV": 0.24, "percent_of_their_mean": 21}, "zero-point_change_eV": -0.04, "rates": {"100 °C": {"prefactor_THz": 27.0, "log10_of_the_rate_per_second": {"r²SCAN": -0.1, "HSE06": -1.9, "DD-PBE0": -1.9, "HISS": -3.3, "HSE06, relaxed": -1.9}, "range_in_decades": 3.2}, "250 °C": {"prefactor_THz": 25.0, "log10_of_the_rate_per_second": {"r²SCAN": 3.7, "HSE06": 2.5, "DD-PBE0": 2.4, "HISS": 1.4, "HSE06, relaxed": 2.5}, "range_in_decades": 2.3}, "400 °C": {"prefactor_THz": 24.0, "log10_of_the_rate_per_second": {"r²SCAN": 5.9, "HSE06": 4.9, "DD-PBE0": 4.9, "HISS": 4.1, "HSE06, relaxed": 4.9}, "range_in_decades": 1.8}}, "notes": ["At the end, relaxing in HSE06 led to another structure, with a move of 0.7 Å, so that has no value."]}, {"hop": "the vacancy moves", "saddles_on_the_way": 2, "film's_change": {"furthest_move": "O by 3.18 Å", "move_over_0.5_Å": "9 O and 2 Hf", "bonds_broken": "6 In–O, 2 Hf–O and 1 Zn–O", "bonds_made": "6 In–O, 3 Hf–O and 1 Zn–O"}, "saddle": {"its_unstable_mode_moves_most": "O", "moving_O's_metals": "In at 2.15 Å (6 O), In at 2.17 Å (5 O), Hf at 2.19 Å (7 O), In at 2.60 Å (7 O)", "atoms_within_3.5_Å_of_the_moving_O_xyz": "O 0.00 0.00 0.00; In -1.21 -1.77 0.14; In 1.45 0.41 -1.57; Hf -0.71 0.86 1.88; O -0.09 2.52 0.41; In -1.65 1.75 -1.00; O -2.39 0.68 0.85; O -0.53 -1.30 2.24; O -0.36 0.40 -2.63; O 1.36 0.53 2.36; O 0.76 -2.73 0.35; Hf 1.57 -1.64 2.06; O 2.98 0.89 -0.36; O -1.47 -2.17 -1.91; In 2.46 2.03 1.29", "imaginary_wavenumber_cm⁻¹": 102}, "end": {"metals_about_the_emptied_site": "InHfZn"}, "end_over_the_start_eV": {"r²SCAN": 0.46, "HSE06": 0.49, "DD-PBE0": 0.49, "HISS": 0.55, "HSE06, relaxed": 0.5}, "barrier_eV": {"r²SCAN": 1.08, "HSE06": 1.12, "DD-PBE0": 1.12, "HISS": 1.21, "HSE06, relaxed": 1.14}, "barrier's_range_across_methods": {"eV": 0.13, "percent_of_their_mean": 11}, "zero-point_change_eV": -0.04, "other_saddles_that_slow_it": [{"over_r²SCAN's_highest_eV": {"r²SCAN": -0.05, "HSE06": -0.1, "DD-PBE0": -0.1, "HISS": -0.13}, "imaginary_wavenumber_cm⁻¹": 78, "zero-point_change_eV": -0.04, "prefactor_THz": {"100 °C": 11.0, "250 °C": 9.5, "400 °C": 9.1}}], "rates": {"100 °C": {"prefactor_THz": 8.2, "log10_of_the_rate_per_second": {"r²SCAN": -1.7, "HSE06": -2.2, "DD-PBE0": -2.2, "HISS": -3.4, "HSE06, relaxed": -2.5}, "range_in_decades": 1.7}, "250 °C": {"prefactor_THz": 7.1, "log10_of_the_rate_per_second": {"r²SCAN": 2.4, "HSE06": 2.0, "DD-PBE0": 2.0, "HISS": 1.2, "HSE06, relaxed": 1.8}, "range_in_decades": 1.2}, "400 °C": {"prefactor_THz": 6.7, "log10_of_the_rate_per_second": {"r²SCAN": 4.6, "HSE06": 4.4, "DD-PBE0": 4.4, "HISS": 3.7, "HSE06, relaxed": 4.2}, "range_in_decades": 0.9}}, "notes": ["Its rates count the other saddle given too, while the barrier and the prefactor beside them are those of r²SCAN's highest alone. A height over it is from single points at both saddles, as the search left them, with spin tested only at a narrow gap. Relaxed HSE06 takes HSE06's."]}]}, {"charge": "0", "start": {"vacant_O_site_in_the_perfect_film": {"its_metals_(and_how_many_O_each_has)": "Hf at 2.01 Å (6 O), In at 2.05 Å (6 O), In at 2.14 Å (6 O)", "Bader_charge_e": -1.32, "electron's_potential_energy_over_the_mean_at_O_eV": 0.03}, "trapped_electrons": {"of_the_highest_filled_level": "In with 4 O has 18% (and gains 0.63 e), In with 4 O has 17% (and gains 0.54 e)", "closest_of_those_metals": "In–In at 3.01 Å, against 3.79 in the perfect film"}}, "search": "14 relaxations at neighbouring places, 18 NEBs and 20 saddles", "ionising": "It can give electrons to the conduction band. In r²SCAN the lowest such way found has its top 0.12 eV over the start. That is only an upper bound, and has no rate, since the band lies well over its true edge at this k-point. That way is lower than any hop that was found at this charge, so in r²SCAN it would probably ionise first.", "hops": [{"hop": "the vacancy moves", "saddles_on_the_way": 3, "film's_change": {"furthest_move": "O by 2.75 Å", "move_over_0.5_Å": "8 O, 4 Zn, 1 In and 1 Hf", "bonds_broken": "7 In–O, 1 Hf–O and 8 Zn–O", "bonds_made": "8 In–O, 1 Hf–O and 6 Zn–O"}, "saddle": {"its_unstable_mode_moves_most": "O", "moving_O's_metals": "In at 2.05 Å (5 O), In at 2.07 Å (5 O), Hf at 2.20 Å (6 O)", "atoms_within_3.5_Å_of_the_moving_O_xyz": "O 0.00 0.00 0.00; In -1.96 0.47 0.37; In 1.54 -0.97 -0.98; Hf 1.22 1.21 1.37; O -0.67 1.43 1.98; O 2.14 -0.74 1.22; Zn 0.79 -1.90 1.98; O 0.69 -2.91 -0.58; Zn -1.21 -2.92 0.00; In 1.27 2.35 -1.81; O -0.44 1.50 -3.09; O -2.76 -0.40 2.08", "imaginary_wavenumber_cm⁻¹": 114}, "end": {"trapped_electrons": {"of_the_highest_filled_level": "In with 3 O has 24% (and gains 0.77 e), Zn with 4 O has 15% (and gains 0.23 e)", "closest_of_those_metals": "In–Zn at 2.62 Å, against 3.08 in the perfect film"}, "metals_about_the_emptied_site": "In3Zn"}, "end_over_the_start_eV": {"r²SCAN": -1.81, "HSE06": -1.85, "DD-PBE0": -1.85, "HISS": -2.1}, "barrier_eV": {"r²SCAN": 0.67, "HSE06": 0.77, "DD-PBE0": 0.78, "HISS": 0.82}, "barrier's_range_across_methods": {"eV": 0.14, "percent_of_their_mean": 19}, "zero-point_change_eV": 0.04, "rates": {"100 °C": {"prefactor_THz": 0.97, "log10_of_the_rate_per_second": {"HSE06": 1.6, "DD-PBE0": 1.4, "HISS": 0.9}, "range_in_decades": 0.7}, "250 °C": {"prefactor_THz": 1.2, "log10_of_the_rate_per_second": {"HSE06": 4.7, "DD-PBE0": 4.5, "HISS": 4.2}, "range_in_decades": 0.5}, "400 °C": {"prefactor_THz": 1.3, "log10_of_the_rate_per_second": {"HSE06": 6.4, "DD-PBE0": 6.3, "HISS": 6.0}, "range_in_decades": 0.4}}, "notes": ["At the saddle, in r²SCAN, the highest filled level lies over the conduction edge or within 0.3 eV of it, so in a larger cell the band may take its electrons.", "At the saddle, relaxing in HSE06 led to another structure, with a move of 0.7 Å, so that has no value.", "At the end, relaxing in HSE06 led to another structure, with a move of 0.6 Å, so that has no value."]}], "notes": ["The search went on past any minimum in which its electrons stayed on the same two metals, or in the same lone pair of a Sn, Sb or Ge, and counted that as its own site."]}], "note_on_the_runs": "A run of rough relaxations has up to four, with the time of all and the steps of the longest.", "run_times": ["rough r²SCAN relaxations of a search, in our DFT code, 11 runs (144 atoms): 157 to 1,615 s each on 4 vCPUs (AMD EPYC, Intel Xeon).", "rough r²SCAN bands, with their saddles and descents, in our DFT code, 60 runs (144 atoms): 210 to 7,396 s each on 4 vCPUs (AMD EPYC, Intel Xeon).", "r²SCAN saddle search and single point, in our DFT code, 5 runs (144 atoms): 239 to 1,570 s each on 8 vCPUs (AMD EPYC, Intel Xeon).", "single points in HSE06, DD-PBE0, HISS, with the search for lower states, in our DFT code, 8 runs (144 atoms): 40 to 131 s each on one H100.", "HSE06 saddle search and single point, in our DFT code, 4 runs (144 atoms): 28 to 67 s each on one H100.", "r²SCAN relaxation and single point, in our DFT code, 4 runs (144 atoms): 180 to 849 s each on 8 vCPUs (AMD EPYC, Intel Xeon).", "HSE06 relaxation and single point, in our DFT code, 4 runs (144 atoms): 21 to 38 s each on one H100.", "the whole cell's rough r²SCAN force constants, by finite differences, in our DFT code, 7 runs (144 atoms): 134 to 171 s each on one H100.", "single points in r²SCAN, HSE06, DD-PBE0, HISS, with the search for lower states, in our DFT code, 2 runs (144 atoms): 48 to 83 s each on one H100."]}